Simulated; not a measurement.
{"formula": "La7GdO12", "space_group": "I2_12_12_1", "property": "effective masses", "method": {"name": "r²SCAN without spin–orbit coupling or phonons, as the bare bands' conductivity masses, averaged over each edge's carriers at 300 K", "program": "The DFT code and BoltzTraP2 26.3.1", "known_error": "We have no test on magnets or on bands as narrow as its holes', whose masses depend strongly on the functional, and whose real carriers often hop as small polarons."}, "notes": ["A carrier's mass is the harmonic mean over directions.", "The distance to the next band is the least at one k-point, among the states within 0.1 eV of the edge.", "A density-of-states mass is that of one band with both spins which would hold as many carriers.", "Spin–orbit coupling on its heavy atoms can change the masses markedly.", "The moments are held in their order, which a real crystal may have lost at 300 K. Another order, even of nearly the same energy, can halve or double a heavy mass.", "Coordinates of k are in the reciprocal axes of the conventional cell.", "The remaining notes are on the crystal's structure and ground state.", "The gap in r²SCAN is typically 20 to 30% too narrow, by our tests.", "r²SCAN can choose the wrong magnetic order, or give one to a crystal that really has none."], "caution": "Some of these results are doubtful; see the notes after them.", "values": {"electron_mass_mₑ": 0.73, "electron_masses_by_direction_mₑ": {"along b": 0.72, "along a": 0.74, "along c": 0.74}, "electron_density_of_states_mass_mₑ": 0.57, "effective_density_of_conduction_states_at_300_K_per_cm3": 1.1e+19, "conduction_bottom_at": "Γ", "distance_to_the_next_conduction_band_of_its_spin_eV": 0.33, "distance_to_the_conduction_bottom_of_the_other_spin_eV": 0.02, "hole_mass_mₑ": 8.4, "hole_masses_by_direction_mₑ": {"along b": 7.5, "along a": 8.7, "along c": 9.0}, "hole_density_of_states_mass_mₑ": 7.0, "effective_density_of_valence_states_at_300_K_per_cm3": 4.6e+20, "valence_top_at": "near k = (0.78, 0, 0)", "distance_to_the_next_valence_band_of_its_spin_eV": 0.0, "distance_to_the_valence_top_of_the_other_spin_eV": 0.02}, "structure": {"cell": {"a": 11.294, "b": 11.302, "c": 11.319}, "sites": [["La", "4a", 0.2208, 0, 0.25], ["La", "4a", 0.724, 0, 0.25], ["La", "4b", 0.25, 0.7783, 0], ["La", "4c", 0, 0.25, 0.2186], ["La", "4c", 0, 0.25, 0.7234], ["La", "8d", 0.0011, 0.0038, 0.9975], ["Gd", "4b", 0.25, 0.2811, 0], ["O", "8d", 0.1006, 0.1375, 0.3713], ["O", "8d", 0.108, 0.3556, 0.8741], ["O", "8d", 0.1284, 0.1019, 0.6405], ["O", "8d", 0.129, 0.3973, 0.1356], ["O", "8d", 0.1391, 0.3725, 0.6027], ["O", "8d", 0.1442, 0.1335, 0.0978]], "relaxed_in": "r²SCAN", "starting_structure": "a guess, made by putting other elements into another crystal's structure, and relaxing or resizing it with learned potentials"}, "ground_state": {"method": "r²SCAN", "program": "dft", "energy_above_hull_meV_per_atom": 8, "magnetic_order": "ferromagnetic", "kind_of_order_is_decided_in_this_method": false}, "notes_on_the_results": {"notes": ["HSE06 puts the valence top at zone-boundary point k = (0, 0, 1), so the holes' masses may differ from these.", "The remaining notes are on the crystal's structure and ground state.", "The magnetic order is undecided, since the lowest states are too close to rank with confidence."]}, "run_times": {"this_property": ["r²SCAN single point with band energies, 8 runs (40 atoms, 72 k-points, spin-polarised): from 79 s (bands at 1 k-point) to 6.2 min (bands at 160 k-points) on 16 vCPUs (AMD EPYC), summing to 36 min.", "BoltzTraP2, band interpolation and Boltzmann transport (40 atoms, 44 bands, 241 irreducible k-points): 10 s on 4 vCPUs (Intel Xeon).", "Together these used 9.7 vCPU-hours."]}}